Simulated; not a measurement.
{"reaction": "MoF6 + SiH2I2 → MoF5I + SiH2FI", "what": "Exchange of ligands in the gas: F on Mo changes places with I on the Si of SiH2I2.", "about": "One reaction of two uncharged molecules in the gas. The first is a precursor for atomic layer or chemical vapour deposition, a fragment of one or the product of its earlier exchanges, and the other a co-reactant, etchant, by-product or radical that it may meet. Such reactions run where doses overlap, and are only analogues of those on a surface. The reaction was listed by rule, so the same pair may react faster in another way, and its molecules may never have been made. Each is taken as a monomer, though some, such as BH3 and many of Al's, dimerise. Formulas show which atoms are joined, and no multiple bonds.", "method": {"program": "PySCF 2.15.1, in Gaussian basis sets with density fitting. Elements beyond Kr have scalar-relativistic core potentials, and lighter ones no relativity.", "search": "The learned potential OrbMol-v2 searched each molecule's shapes, conformers and spins. It sought the path from random guesses with the bonds half made, and by drawing the free molecules together, and followed each saddle down on both sides. Isomers of one complex are taken to interconvert freely.", "structures": "The lowest few forms of each molecule and the lowest path's saddles were relaxed in ωB97X-D3(BJ), in def2-TZVP with def2-SVP on C and H. So were that path's intermediates, and the reactants' complex and the deepest one where the potential binds them by over 34 kJ/mol, in one whole spin. That functional also gave the harmonic vibrations (by finite differences), the dipoles, the Mayer bond orders and the Hirshfeld charges, whose free atoms are spherical, spin-restricted Hartree–Fock ones.", "energies": "Single points on those structures in def2-TZVPD, with no counterpoise correction. ωB97M-V is the main method, and each molecule has the spin that is lowest in it. Open shells are unrestricted, and so is a singlet saddle, pair's complex or molecule with a partly filled d shell, where ωB97X-D3(BJ) finds that lower. Those states were tested for stability only in that functional, from which the others start. The d⁰ molecules of Cr, Ru and Os were tested too, unless a doubt says otherwise, but are taken as open shells only where all four functionals prefer that by 8 kJ/mol or more, since exact exchange favours it. Other singlet molecules are restricted and untested. r²SCAN has no exact exchange, and usually puts barriers too low. Spin–orbit coupling is left out, but for the levels of free O, OH and halogen atoms, which are from separate first-order PBE0 runs in our DFT code.", "CCSD(T)": "On restricted Hartree–Fock orbitals with a frozen core, in def2-TZVPP, plus MP2's change on going to def2-QZVPP. It isn't extrapolated to a complete basis. Transition metals' outer s and p shells, and the d shells of Ga to Br and In to I, are correlated in these valence bases with no counterpoise correction, which overbinds their saddles and complexes (by up to 26 kJ/mol, or 39%, in a few tests in MP2).", "thermal_terms": "Ideal gases at 1 bar, of rigid rotors with unscaled harmonic vibrations, each in one conformer. The entropy of modes under about 100 cm⁻¹ is damped by Grimme's formula. All the methods share these terms.", "rates": "Transition-state theory from the free reactants over each saddle, with Eckart's tunnelling. That is in series with their meeting, as hard spheres 5 Å across, and with the products' parting, by detailed balance with such a meeting (or for a single product, with its falling apart at kT/h). They're forward rates, in the limit of high pressure, with any complex in a steady state. An error of 10 kJ/mol changes one eightfold at 300 °C. The shared entropies' error can be tenfold too, and isn't in the spread."}, "known_errors": ["Against measurements on small molecules, ωB97M-V missed three of our five marks. Its reaction enthalpies are off by 7 kJ/mol on average (8%) in 27 cases with no transition metal, which passed, and by 20 (24%) in 14 with one, which missed. Its 16 rates of abstraction are off threefold on average, which passed. Its 12 other rates are off twentyfold, and their changes between like cases by 106%, which missed. The worst are its only two of transition metals: Ti(NMe2)4 with NH3 is ten million times too slow, for no known reason, and Fe(CO)4 with H2, which changes spin, 20,000 times too fast. Its 20 activation energies are off by 7 kJ/mol (42%), which missed. In that order CCSD(T), which lacks that Ti case, is off by 6%, 16%, elevenfold, eightfold and 21%. Four more cases have no calculated rate. Nearly all the rates are of silanes and germanes, and none is of Mo, W, Ru, Rh or Ir, nor of an exchange between centres, a silylation, an addition to an oxo or a transfer of O.", "In 47 random cases with a rate, most of them small, a separate search from other random starts gave one over ten times higher in 1 (2%), by 300,000 times, and over ten times lower in 2.", "DFT refines only the potential's lowest saddle for a stage, unless that fails. "], "molecules": {"MoF6": {"spin": "singlet", "reacting_bonds": ["Mo–F 1.82 Å, order 0.97"], "charges_e": ["Mo +1.15"], "dipole_D": 0.0, "symmetry_number": 24}, "SiH2I2": {"spin": "singlet", "reacting_bonds": ["Si–I 2.41 Å, order 1.18"], "charges_e": ["Si +0.24"], "dipole_D": 0.84, "symmetry_number": 2}, "MoF5I": {"spin": "singlet", "reacting_bonds": ["Mo–I 2.58 Å, order 1.40"], "charges_e": ["Mo +1.00"], "dipole_D": 2.14, "symmetry_number": 4}, "SiH2FI": {"spin": "singlet", "reacting_bonds": ["Si–F 1.60 Å, order 1.11"], "charges_e": ["Si +0.39"], "dipole_D": 1.24, "symmetry_number": 1}}, "reaction_enthalpy_at_298_K_kJ_mol": {"ωB97M-V": -5.7, "PW6B95-D3(BJ)": -24.2, "PBE0-D3(BJ)": -14.2, "r²SCAN-D4": -19.2, "CCSD(T)": -27.0, "range": "21.3 kJ/mol, 118% of their mean size", "signs": "agree"}, "of_which_zero_point_kJ_mol": -0.3, "reaction_entropy_at_298_K_J_mol_K": 21.6, "ωB97M-V_reaction_free_energy_at_1_bar_kJ_mol": {"100 °C": -13.7, "200 °C": -15.6, "300 °C": -17.5, "400 °C": -19.3}, "paths": [{"whole_spin": "singlet", "tries": 192, "path": "The lowest found. A lower one may exist.", "stages": [{"saddle_between": "the reactants' complex and the products' complex, by descents in DFT", "imaginary_mode_cm-1": "130i", "enthalpy_over_the_free_reactants_at_298_K_kJ_mol": {"ωB97M-V": 94.9, "PW6B95-D3(BJ)": 75.8, "PBE0-D3(BJ)": 92.0, "r²SCAN-D4": 89.3, "range": "19.1 kJ/mol, 22% of their mean size", "signs": "agree"}, "of_which_zero_point_kJ_mol": 5.0, "entropy_at_298_K_J_mol_K": -174.2, "parting": ["Mo–F 2.22 Å, order 0.32", "Si–I 2.68 Å, order 0.63"], "forming": ["Mo–I 2.79 Å, order 0.94", "Si–F 1.77 Å, order 0.64"], "charge_on_the_first_reactants_atoms_e": -0.11, "structure_Å": "Mo 0.00 0.00 0.00; F -1.13 -1.37 -0.40; F -0.37 0.27 -1.79; F -0.83 -0.16 1.61; F -0.55 1.73 0.13; F 1.23 -1.31 0.28; F 1.34 0.83 1.56; I 2.31 1.17 -1.03; Si 3.08 1.19 1.54; H 2.89 1.91 2.80; H 3.59 -0.19 1.62; I 5.03 2.53 0.77"}]}], "rates": {"°C": [100, 200, 300, 400], "log10_rate_constant_cm3_per_molecule_and_s": {"ωB97M-V": [-28.9, -25.9, -24.0, -22.6], "PW6B95-D3(BJ)": [-26.2, -23.8, -22.2, -21.1], "PBE0-D3(BJ)": [-28.5, -25.6, -23.7, -22.4], "r²SCAN-D4": [-28.1, -25.3, -23.5, -22.2], "range": [2.7, 2.1, 1.8, 1.5]}, "ωB97M-V_log10_chance_per_collision": [-19.2, -16.3, -14.4, -13.0], "ωB97M-V_limited_at_300_°C_by": "a saddle", "ωB97M-V_tunnelling_factor_at_the_highest_saddle": [1.0, 1.0, 1.0, 1.0]}, "run_times": ["search over shapes, conformers and spins, with the learned potential OrbMol-v2, 4 runs (5 to 7 atoms): 8 to 24 s each on 4 vCPUs (AMD EPYC, Intel Xeon).", "ωB97X-D3(BJ) relaxations and vibrations, and single points in four functionals, in PySCF, 2 runs (7 atoms): 222 to 461 s each on 8 vCPUs (AMD EPYC, Intel Xeon).", "ωB97X-D3(BJ) relaxations and vibrations, and single points in four functionals, in PySCF, 2 runs (5 atoms): 83 to 118 s each on 4 vCPUs (AMD EPYC, Intel Xeon).", "search for a reaction's path, with the learned potential OrbMol-v2, 2 runs (12 atoms): 304 to 515 s each on 16 vCPUs (AMD EPYC).", "ωB97X-D3(BJ) saddle search and vibrations, and single points in four functionals, in PySCF (12 atoms): 4,990 s on 16 vCPUs (AMD EPYC).", "CCSD(T) in a triple-zeta basis, and MP2 in that and a quadruple-zeta one, in PySCF, 2 runs (7 atoms): 585 to 1,601 s each on 16 vCPUs (AMD EPYC).", "CCSD(T) in a triple-zeta basis, and MP2 in that and a quadruple-zeta one, in PySCF (5 atoms): 122 s on 8 vCPUs (AMD EPYC).", "CCSD(T) in a triple-zeta basis, and MP2 in that and a quadruple-zeta one, in PySCF (5 atoms): 98 s on 4 vCPUs (AMD EPYC)."]}